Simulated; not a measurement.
{"film": "amorphous Ga–Zn oxide (Ga:Zn = 1:1)", "defect": "two H in an oxygen vacancy", "series": "Pairs of H in oxygen vacancies in amorphous Ga–Zn oxide (Ga:Zn = 1:1), from site to site", "method": "Plane-wave PAW DFT in our DFT code, at the one k-point (¼, ¼, ¼) and at the film's own fixed lattice. r²SCAN found the structures, with the middle of a smooth cutoff at 330 eV in the searches and then at 540 eV. HSE06, DD-PBE0 and HISS are single points at those structures, at 510 eV. DD-PBE0 has 1/ε∞ = 0.306 of exact exchange, by the film's calculated ε∞, and HISS is a double range-separated hybrid. An even number of electrons was relaxed without spin, and then tested for a lower magnetic state in r²SCAN, but in the hybrids only at saddles with a narrow gap. \"HSE06, relaxed\" is no single point, but has each structure converged again in HSE06. At each charge DFT relaxed starting structures about the site, and for a full shell that stayed there a learned potential proposed more. The lowest form at the site was taken, which needn't be the lowest in the cell. Where hops were searched, it then settled, step by step, into any lower minimum that it reaches with its electrons kept, either over less than 0.2 eV or, if that minimum is no hop away, by a way no higher than its lowest hop. Values are for the settled form unless they say otherwise. At charge 0 only forms with both H on metals were searched, and others may lie lower. At +2, which was searched less widely, the pair is H₂, or one H on metal with a hydroxyl near it. A hop moves an O or H by over 1.5 Å to another site, or changes what an H is bonded to. It keeps any trapped electrons at every minimum and saddle on its way, and in r²SCAN has a barrier back of at least 0.15 eV. Its barrier is r²SCAN's highest saddle over the start, with no zero-point energy or correction for images. Where it has several, those within 0.1 eV of that one were tested too, and some lower ones, as where its prefactor is large. Its rate adds the waiting time over any of them that lengthens the wait by a quarter or more in some method. An untested one may still be the slowest. A rate is along that one way, and counts no time in any minimum but the start. A hop's end may fall further. A single hop may be undone, so these aren't the activation energies of diffusion. Climbing-image nudged elastic bands (NEBs) ran towards the likeliest neighbouring minima. A saddle was sought at each hump, and any that converged was relaxed down both sides, until saddles, or NEBs with no hump, joined the two ends, or a few rounds had run. The lowest hops found are given, with each sort of end in turn. Rates are from harmonic transition-state theory with quantum modes and no thermal expansion, times Skodje and Truhlar's tunnelling factor for a parabolic barrier. A prefactor is one saddle's rate divided by exp(−barrier/kT), so it includes the zero-point energy, which the barrier leaves out. Every method's rate has r²SCAN's prefactor, in which any other mode within 15 cm⁻¹ of zero counts as 15. The modes are the whole cell's, at the lower cutoff. Structures and charges are r²SCAN's. In, Ga and Zn count as bonded to O within 2.65, 2.35 and 2.5 Å, and to H within 2.45, 2.2 and 2.25. A bond to O is broken or made if it passes that by 0.15 Å on both sides. Coordinates are in Å from the O, the vacant site, the H or the middle of two H.", "film's_making": "The film is modelled by 8 cubic, periodic and stoichiometric cells of 162 atoms, with no surface and no hydrogen of their own. A learned potential cooled each from a melt, at 10 K/ps from 1,900 to 700 K, at no pressure. r²SCAN relaxed the cells to zero pressure, though a cube keeps a shear stress of about 1 GPa, and aged them: it put a vacancy (neutral, and +2) or a proton at each O, or a hydride beside each metal atom, relaxed, undid that and relaxed again, and kept any form that was over 0.04 eV lower with no O–O or metal–metal bond. A wider search can still find lower ones. A sputtered or ALD film isn't made so, and its structure may differ.", "known_errors": "At 34 sites r²SCAN's search was repeated with twice the effort and another seed. Of their 50 lowest barriers, 37 stayed within 0.05 eV. The rest moved by a median of 24%, and three several-fold, mostly as the defect began in another form. At the full cutoff and with opposite finite differences, 12 hops' r²SCAN prefactors moved by 0.08 of a decade (root mean square; 20%), but the harmonic approximation itself wasn't tested. Converged again in cells eight times as large, in r²SCAN at the lower cutoff, 61 barriers moved by 0.10 eV (root mean square; 12% of their mean), and most where the defect rearranges the film widely. Nine more had saddles whose filled level lay over r²SCAN's conduction edge or within 0.3 eV of it, and at least four of those ionised. Even with their electrons kept at the defect, the nine fell by 25% on average (17% in HSE06 at those structures), and two by over 75%. At the same structures, 31 r²SCAN barriers differed in VASP by 0.05 eV (root mean square; 6%). Against the RPA at the same structures, 36 barriers of defects with H were on average 12% lower in r²SCAN, and 7 to 8% in HSE06 and DD-PBE0, while HISS's scattered by 12%. For 24 of bare vacancies, the root mean square difference was 5% in HSE06 and DD-PBE0, 10% in r²SCAN and 14% in HISS.", "lab_check": "We found no measured barrier or rate that is known to be this defect's, so these values are unchecked. Models of films' anneals and transistors' drift that were built on like calculations have missed their tests against measurements.", "cell": {"atoms": "Ga36 Zn36 O90", "side_Å": 12.71, "film's_density_g/cm³": 5.17}, "site": "cell 3, site 78 (GaZn2), an O that was chosen at random, apart from its cell's others", "charges": [{"charge": "0", "start": {"vacant_O_site_in_the_perfect_film": {"its_metals_(and_how_many_O_each_has)": "Ga at 1.79 Å (4 O), Zn at 1.90 Å (4 O), Zn at 1.95 Å (4 O)", "Bader_charge_e": -1.29, "electron's_potential_energy_over_the_mean_at_O_eV": 0.56}, "hydrogen_is": "two H on metals", "hydrogen": [{"nearest_O_Å": 2.497, "its_metals": "Zn at 1.71 Å (3 O), Zn at 1.77 Å (3 O)", "other_H_Å": 2.31, "Bader_charge_e": -0.45}, {"nearest_O_Å": 2.798, "its_metals": "Ga at 1.61 Å (3 O), Zn at 1.82 Å (3 O)", "other_H_Å": 2.31, "Bader_charge_e": -0.44}]}, "search": "61 relaxations at neighbouring places, 21 NEBs and 23 saddles", "ionising": "It can give electrons to the conduction band, as it becomes one H on metal and a hydroxyl. In r²SCAN the lowest such way found has its top 1.46 eV over the start. That is only an upper bound, and has no rate, since the band lies well over its true edge at this k-point.", "hops": [{"hop": "H moves among the metals", "saddles_on_the_way": 2, "H_moves_Å": [2.26, 0.85], "film's_change": {"furthest_move": "O by 0.85 Å", "move_over_0.5_Å": "1 O, 1 Ga and 2 Zn", "bonds_broken": "1 Ga–O and 1 Zn–O", "bonds_made": "2 Zn–O"}, "saddle": {"its_unstable_mode_moves_most": "H", "hydrogen": [{"nearest_O_Å": 2.751, "its_metals": "Zn at 1.59 Å (3 O)", "other_H_Å": 2.282, "Bader_charge_e": -0.45}, {"nearest_O_Å": 2.416, "its_metals": "Ga at 1.58 Å (3 O), Zn at 1.82 Å (3 O)", "other_H_Å": 2.282, "Bader_charge_e": -0.42}], "atoms_within_3.5_Å_of_the_moving_H_xyz": "H 0.00 0.00 0.00; Zn 1.45 -0.60 0.23; Ga -0.44 1.64 1.51; H 0.08 0.34 2.26; O 1.72 -1.25 -1.74; O -2.06 1.72 0.67; O 2.51 1.06 -0.51; Zn -1.19 -0.81 2.87; Zn 0.41 -2.56 -1.91; O 0.49 3.09 0.89; Ga 2.41 0.36 -2.19; O 2.53 -1.85 1.16; O -1.31 -2.47 2.03; Zn -2.00 -2.84 0.30", "imaginary_wavenumber_cm⁻¹": 143}, "end": {"hydrogen_is": "two H on metals", "hydrogen": [{"nearest_O_Å": 2.305, "its_metals": "Ga at 1.59 Å (2 O), Zn at 1.85 Å (3 O)", "other_H_Å": 2.413, "Bader_charge_e": -0.42}, {"nearest_O_Å": 2.421, "its_metals": "Ga at 1.61 Å (2 O), Zn at 1.77 Å (3 O)", "other_H_Å": 2.413, "Bader_charge_e": -0.45}]}, "end_over_the_start_eV": {"r²SCAN": 0.18, "HSE06": 0.09, "DD-PBE0": 0.04, "HISS": -0.08}, "barrier_eV": {"r²SCAN": 0.36, "HSE06": 0.34, "DD-PBE0": 0.32, "HISS": 0.3, "HSE06, relaxed": 0.34}, "barrier's_range_across_methods": {"eV": 0.07, "percent_of_their_mean": 20}, "zero-point_change_eV": 0.01, "rates": {"100 °C": {"prefactor_THz": 6.9, "log10_of_the_rate_per_second": {"r²SCAN": 7.9, "HSE06": 8.2, "DD-PBE0": 8.6, "HISS": 8.8, "HSE06, relaxed": 8.2}, "range_in_decades": 0.9, "H's_rate_over_D's": 0.9}, "250 °C": {"prefactor_THz": 8.5, "log10_of_the_rate_per_second": {"r²SCAN": 9.4, "HSE06": 9.6, "DD-PBE0": 9.9, "HISS": 10.1, "HSE06, relaxed": 9.6}, "range_in_decades": 0.6, "H's_rate_over_D's": 1.0}, "400 °C": {"prefactor_THz": 9.4, "log10_of_the_rate_per_second": {"r²SCAN": 10.3, "HSE06": 10.4, "DD-PBE0": 10.6, "HISS": 10.8, "HSE06, relaxed": 10.4}, "range_in_decades": 0.5, "H's_rate_over_D's": 1.0}}, "notes": ["At the end, relaxing in HSE06 led to another structure, with a move of 1.6 Å, so that has no value."]}, {"hop": "from two H on metals to H₂", "saddles_on_the_way": 3, "H_moves_Å": [3.79, 3.37], "film's_change": {"furthest_move": "O by 0.90 Å", "move_over_0.5_Å": "1 O and 2 Zn", "bonds_broken": "1 Zn–O", "bonds_made": "2 Zn–O"}, "saddle": {"its_unstable_mode_moves_most": "H", "hydrogen": [{"nearest_O_Å": 2.783, "its_metals": "Ga at 1.78 Å (3 O), Zn at 2.07 Å (3 O), Zn at 2.10 Å (3 O)", "other_H_Å": 1.133, "Bader_charge_e": -0.09}, {"nearest_O_Å": 2.564, "its_metals": "Zn at 1.62 Å (3 O)", "other_H_Å": 1.133, "Bader_charge_e": -0.32}], "atoms_within_3.5_Å_of_the_moving_H_xyz": "H 0.00 0.00 0.00; H 1.06 -0.36 0.20; Ga -1.11 1.37 -0.24; Zn 1.37 -0.83 -1.32; Zn -1.68 -0.96 0.83; O -0.83 -0.52 2.61; Zn 0.19 1.15 2.55; O 1.67 1.83 1.49; O -0.11 2.82 -0.88; O -1.35 2.17 1.62; O 2.02 0.78 -2.33; O 0.41 -1.07 -3.06; O -1.82 -2.73 0.16; O -2.69 1.59 -1.19; O 2.34 -2.35 -0.78", "imaginary_wavenumber_cm⁻¹": 827}, "end": {"hydrogen_is": "H₂", "hydrogen": [{"nearest_O_Å": 2.417, "other_H_Å": 0.751, "Bader_charge_e": -0.06}, {"nearest_O_Å": 2.305, "other_H_Å": 0.751, "Bader_charge_e": 0.05}], "trapped_electrons": {"of_the_highest_filled_level": "Ga with 3 O has 18% (and gains 0.79 e), Zn with 3 O has 12% (and gains 0.29 e), Zn with 3 O has 8% (and gains 0.18 e)", "closest_of_those_metals": "Ga–Zn at 2.62 Å, against 3.21 in the perfect film"}}, "end_over_the_start_eV": {"r²SCAN": -0.77, "HSE06": -0.81, "DD-PBE0": -0.77, "HISS": -0.74, "HSE06, relaxed": -0.81}, "barrier_eV": {"r²SCAN": 0.89, "HSE06": 0.89, "DD-PBE0": 0.9, "HISS": 0.89, "HSE06, relaxed": 0.89}, "barrier's_range_across_methods": {"eV": 0.02, "percent_of_their_mean": 2}, "zero-point_change_eV": -0.03, "rates": {"100 °C": {"prefactor_THz": 300.0, "log10_of_the_rate_per_second": {"r²SCAN": 2.5, "HSE06": 2.5, "DD-PBE0": 2.3, "HISS": 2.5, "HSE06, relaxed": 2.4}, "range_in_decades": 0.2, "H's_rate_over_D's": 2.3}, "250 °C": {"prefactor_THz": 210.0, "log10_of_the_rate_per_second": {"r²SCAN": 5.8, "HSE06": 5.8, "DD-PBE0": 5.6, "HISS": 5.8, "HSE06, relaxed": 5.7}, "range_in_decades": 0.2, "H's_rate_over_D's": 1.8}, "400 °C": {"prefactor_THz": 180.0, "log10_of_the_rate_per_second": {"r²SCAN": 7.6, "HSE06": 7.6, "DD-PBE0": 7.5, "HISS": 7.6, "HSE06, relaxed": 7.6}, "range_in_decades": 0.1, "H's_rate_over_D's": 1.6}}}, {"hop": "from two H on metals to one H on metal and a hydroxyl", "saddles_on_the_way": 2, "H_moves_Å": [1.63, 0.22], "film's_change": {"furthest_move": "O by 1.46 Å", "move_over_0.5_Å": "1 O and 4 Zn", "bonds_broken": "3 Zn–O", "bonds_made": "2 Zn–O"}, "saddle": {"its_unstable_mode_moves_most": "H", "hydrogen": [{"nearest_O_Å": 1.343, "next_O_Å": 2.8, "between_those_O_Å": 3.51, "nearest_O's_metals": "Zn at 1.93 Å (4 O), Zn at 1.96 Å (4 O), Zn at 2.15 Å (3 O)", "its_metals": "Zn at 1.77 Å (3 O), Zn at 1.78 Å (2 O)", "other_H_Å": 2.768, "Bader_charge_e": 0.0}, {"nearest_O_Å": 2.76, "its_metals": "Ga at 1.55 Å (3 O), Zn at 2.13 Å (3 O), Zn at 2.13 Å (2 O)", "other_H_Å": 2.768, "Bader_charge_e": -0.4}], "atoms_within_3.5_Å_of_the_moving_H_xyz": "H 0.00 0.00 0.00; O -1.03 -0.71 0.49; Zn -0.49 1.27 1.13; Zn 1.38 0.80 -0.80; Zn -1.76 -1.18 -1.26; Zn -0.35 -1.84 1.90; H 0.87 2.62 0.18; O 1.52 -1.55 -1.77; O 3.16 0.17 -0.43; O 1.29 1.27 -2.75; O -0.71 -1.43 -3.01; O 0.20 1.85 2.90; O -2.14 2.36 1.38", "imaginary_wavenumber_cm⁻¹": 1197}, "end": {"hydrogen_is": "one H on metal and a hydroxyl", "hydrogen": [{"nearest_O_Å": 0.99, "next_O_Å": 2.75, "between_those_O_Å": 2.92, "nearest_O's_metals": "Zn at 1.96 Å (4 O), Zn at 1.96 Å (4 O)", "other_H_Å": 3.517, "Bader_charge_e": 0.49}, {"nearest_O_Å": 2.75, "its_metals": "Ga at 1.54 Å (3 O), Zn at 2.11 Å (2 O), Zn at 2.14 Å (2 O)", "other_H_Å": 3.517, "Bader_charge_e": -0.39}], "trapped_electrons": {"of_the_highest_filled_level": "Zn with 2 O has 23% (and gains 0.69 e), Zn with 2 O has 16% (and gains 0.45 e)", "closest_of_those_metals": "Zn–Zn at 2.49 Å, against 3.41 in the perfect film"}}, "end_over_the_start_eV": {"r²SCAN": 0.61, "HSE06": 0.56, "DD-PBE0": 0.58, "HISS": 0.6, "HSE06, relaxed": 0.56}, "barrier_eV": {"r²SCAN": 1.13, "HSE06": 1.2, "DD-PBE0": 1.27, "HISS": 1.35, "HSE06, relaxed": 1.2}, "barrier's_range_across_methods": {"eV": 0.22, "percent_of_their_mean": 18}, "zero-point_change_eV": -0.07, "rates": {"100 °C": {"prefactor_THz": 1600.0, "log10_of_the_rate_per_second": {"HSE06": -1.0, "DD-PBE0": -1.9, "HISS": -3.0, "HSE06, relaxed": -1.0}, "range_in_decades": 2.0, "H's_rate_over_D's": 3.2}, "250 °C": {"prefactor_THz": 700.0, "log10_of_the_rate_per_second": {"HSE06": 3.3, "DD-PBE0": 2.6, "HISS": 1.9, "HSE06, relaxed": 3.3}, "range_in_decades": 1.4, "H's_rate_over_D's": 2.0}, "400 °C": {"prefactor_THz": 520.0, "log10_of_the_rate_per_second": {"HSE06": 5.7, "DD-PBE0": 5.2, "HISS": 4.6, "HSE06, relaxed": 5.7}, "range_in_decades": 1.1, "H's_rate_over_D's": 1.7}}, "notes": ["At the saddle, in r²SCAN, the highest filled level lies over the conduction edge or within 0.3 eV of it, so in a larger cell the band may take its electrons."]}]}], "note_on_the_runs": "A run of rough relaxations has up to four, with the time of all and the steps of the longest.", "run_times": ["rough r²SCAN relaxations of a search, in our DFT code, 16 runs (163 atoms): 263 to 1,437 s each on 4 vCPUs (AMD EPYC, Intel Xeon).", "rough r²SCAN bands, with their saddles and descents, in our DFT code, 21 runs (163 atoms): 128 to 3,035 s each on 4 vCPUs (AMD EPYC, Intel Xeon).", "r²SCAN saddle search and single point, in our DFT code, 4 runs (163 atoms): 177 to 773 s each on 8 vCPUs (AMD EPYC, Intel Xeon).", "single points in HSE06, DD-PBE0, HISS, with the search for lower states, in our DFT code, 6 runs (163 atoms): 38 to 106 s each on one H100.", "HSE06 saddle search and single point, in our DFT code, 3 runs (163 atoms): 25 to 35 s each on one H100.", "r²SCAN relaxation and single point, in our DFT code, 3 runs (163 atoms): 150 to 368 s each on 8 vCPUs (AMD EPYC, Intel Xeon).", "HSE06 relaxation and single point, in our DFT code, 3 runs (163 atoms): 23 to 29 s each on one H100.", "the whole cell's rough r²SCAN force constants, by finite differences, in our DFT code, 4 runs (163 atoms): 158 to 230 s each on one H100."]}